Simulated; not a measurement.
{"reaction": "CuI + CH3 → Cu + CH3I", "what": "Abstraction in the gas: CH3 takes I from Cu.", "about": "One reaction of two uncharged molecules in the gas. The first is a precursor for atomic layer or chemical vapour deposition, a fragment of one or the product of its earlier exchanges, and the other a co-reactant, etchant, by-product or radical that it may meet. Such reactions run where doses overlap, and are only analogues of those on a surface. The reaction was listed by rule, so the same pair may react faster in another way, and its molecules may never have been made. Each is taken as a monomer, though some, such as BH3 and many of Al's, dimerise. Formulas show which atoms are joined, and no multiple bonds.", "method": {"program": "PySCF 2.15.1, in Gaussian basis sets with density fitting. Elements beyond Kr have scalar-relativistic core potentials, and lighter ones no relativity.", "search": "The learned potential OrbMol-v2 searched each molecule's shapes, conformers and spins. It sought the path from random guesses with the bonds half made, and by drawing the free molecules together, and followed each saddle down on both sides. Isomers of one complex are taken to interconvert freely.", "structures": "The lowest few forms of each molecule and the lowest path's saddles were relaxed in ωB97X-D3(BJ), in def2-TZVP with def2-SVP on C and H. So were that path's intermediates, and the reactants' complex and the deepest one where the potential binds them by over 34 kJ/mol, in one whole spin. That functional also gave the harmonic vibrations (by finite differences), the dipoles, the Mayer bond orders and the Hirshfeld charges, whose free atoms are spherical, spin-restricted Hartree–Fock ones.", "energies": "Single points on those structures in def2-TZVPD, with no counterpoise correction. ωB97M-V is the main method, and each molecule has the spin that is lowest in it. Open shells are unrestricted, and so is a singlet saddle, pair's complex or molecule with a partly filled d shell, where ωB97X-D3(BJ) finds that lower. Those states were tested for stability only in that functional, from which the others start. The d⁰ molecules of Cr, Ru and Os were tested too, unless a doubt says otherwise, but are taken as open shells only where all four functionals prefer that by 8 kJ/mol or more, since exact exchange favours it. Other singlet molecules are restricted and untested. r²SCAN has no exact exchange, and usually puts barriers too low. Spin–orbit coupling is left out, but for the levels of free O, OH and halogen atoms, which are from separate first-order PBE0 runs in our DFT code.", "CCSD(T)": "On restricted Hartree–Fock orbitals with a frozen core, in def2-TZVPP, plus MP2's change on going to def2-QZVPP. It isn't extrapolated to a complete basis. Transition metals' outer s and p shells, and the d shells of Ga to Br and In to I, are correlated in these valence bases with no counterpoise correction, which overbinds their saddles and complexes (by up to 26 kJ/mol, or 39%, in a few tests in MP2).", "thermal_terms": "Ideal gases at 1 bar, of rigid rotors with unscaled harmonic vibrations, each in one conformer. The entropy of modes under about 100 cm⁻¹ is damped by Grimme's formula. All the methods share these terms.", "rates": "Transition-state theory from the free reactants over each saddle, with Eckart's tunnelling. That is in series with their meeting, as hard spheres 5 Å across, and with the products' parting, by detailed balance with such a meeting (or for a single product, with its falling apart at kT/h). They're forward rates, in the limit of high pressure, with any complex in a steady state. An error of 10 kJ/mol changes one eightfold at 300 °C. The shared entropies' error can be tenfold too, and isn't in the spread."}, "known_errors": ["Against measurements on small molecules, ωB97M-V missed three of our five marks. Its reaction enthalpies are off by 7 kJ/mol on average (8%) in 27 cases with no transition metal, which passed, and by 20 (24%) in 14 with one, which missed. Its 16 rates of abstraction are off threefold on average, which passed. Its 12 other rates are off twentyfold, and their changes between like cases by 106%, which missed. The worst are its only two of transition metals: Ti(NMe2)4 with NH3 is ten million times too slow, for no known reason, and Fe(CO)4 with H2, which changes spin, 20,000 times too fast. Its 20 activation energies are off by 7 kJ/mol (42%), which missed. In that order CCSD(T), which lacks that Ti case, is off by 6%, 16%, elevenfold, eightfold and 21%. Four more cases have no calculated rate. Nearly all the rates are of silanes and germanes, and none is of Mo, W, Ru, Rh or Ir, nor of an exchange between centres, a silylation, an addition to an oxo or a transfer of O.", "In 47 random cases with a rate, most of them small, a separate search from other random starts gave one over ten times higher in 1 (2%), by 300,000 times, and over ten times lower in 2.", "DFT refines only the potential's lowest saddle for a stage, unless that fails. "], "molecules": {"CuI": {"spin": "singlet", "reacting_bonds": ["Cu–I 2.37 Å, order 1.04"], "charges_e": ["Cu +0.36"], "dipole_D": 5.15, "symmetry_number": 1}, "CH3": {"spin": "doublet", "dipole_D": 0.0, "symmetry_number": 6}, "Cu": {"spin": "doublet", "dipole_D": 0.0, "symmetry_number": 1}, "CH3I": {"spin": "singlet", "reacting_bonds": ["C–I 2.12 Å, order 1.05"], "charges_e": ["C -0.12"], "dipole_D": 1.64, "symmetry_number": 3}}, "reaction_enthalpy_at_298_K_kJ_mol": {"ωB97M-V": 39.8, "PW6B95-D3(BJ)": 29.1, "PBE0-D3(BJ)": 30.4, "r²SCAN-D4": 52.7, "CCSD(T)": 41.4, "range": "23.6 kJ/mol, 61% of their mean size", "signs": "agree"}, "of_which_zero_point_kJ_mol": 17.4, "reaction_entropy_at_298_K_J_mol_K": -31.7, "ωB97M-V_reaction_free_energy_at_1_bar_kJ_mol": {"100 °C": 51.7, "200 °C": 55.2, "300 °C": 58.8, "400 °C": 62.5}, "paths": [{"whole_spin": "doublet", "tries": 264, "path": "The lowest found. A lower one may exist.", "stages": [{"saddle_between": "the reactants' complex and the products' complex, by descents in DFT", "imaginary_mode_cm-1": "291i", "enthalpy_over_the_free_reactants_at_298_K_kJ_mol": {"ωB97M-V": 33.4, "PW6B95-D3(BJ)": 7.7, "PBE0-D3(BJ)": 7.1, "r²SCAN-D4": 4.4, "CCSD(T)": 27.0, "range": "29.0 kJ/mol, 182% of their mean size", "signs": "agree"}, "of_which_zero_point_kJ_mol": 10.1, "entropy_at_298_K_J_mol_K": -127.9, "parting": ["Cu–I 2.46 Å, order 0.78"], "forming": ["C–I 2.47 Å, order 0.49"], "other_bonds_between_the_two": ["Cu–C 4.94 Å, order 0.13"], "charge_on_the_first_reactants_atoms_e": -0.01, "spin_on_them": 0.45, "structure_Å": "Cu 0.00 0.00 0.00; I -0.10 1.00 -2.25; C -0.18 1.93 -4.54; H -1.17 2.39 -4.57; H -0.06 1.04 -5.16; H 0.66 2.63 -4.54"}], "lowest_complexes_found": [{"what": "the reactants' complex", "enthalpy_over_the_free_reactants_at_298_K_kJ_mol": {"ωB97M-V": -102.0, "PW6B95-D3(BJ)": -110.7, "PBE0-D3(BJ)": -114.0, "r²SCAN-D4": -140.4, "range": "38.4 kJ/mol, 33% of their mean size", "signs": "agree"}, "entropy_at_298_K_J_mol_K": -114.6, "parting": ["Cu–I 2.40 Å, order 1.06"], "forming": ["C–I 4.07 Å, order 0.07"], "other_bonds_between_the_two": ["Cu–C 1.93 Å, order 0.92"], "charge_on_the_first_reactants_atoms_e": 0.1, "spin_on_them": 0.61}]}], "rates": {"°C": [100, 200, 300, 400], "log10_rate_constant_cm3_per_molecule_and_s": {"ωB97M-V": [-17.9, -16.8, -16.1, -15.6], "PW6B95-D3(BJ)": [-15.3, -14.5, -14.1, -13.8], "PBE0-D3(BJ)": [-15.4, -14.6, -14.1, -13.8], "r²SCAN-D4": [-18.5, -16.9, -15.9, -15.2], "CCSD(T)": [-17.2, -16.2, -15.6, -15.1], "range": [3.2, 2.4, 2.0, 1.8]}, "ωB97M-V_log10_chance_per_collision": [-8.7, -7.6, -7.0, -6.5], "ωB97M-V_limited_at_300_°C_by": "a saddle", "ωB97M-V_tunnelling_factor_at_the_highest_saddle": [1.0, 1.0, 1.0, 1.0]}, "run_times": ["search over shapes, conformers and spins, with the learned potential OrbMol-v2, 3 runs (2 to 5 atoms): 12 to 13 s each on 4 vCPUs (AMD EPYC).", "ωB97X-D3(BJ) relaxations and vibrations, and single points in four functionals, in PySCF, 2 runs (1 to 2 atoms): 8 to 67 s each on 16 vCPUs (AMD EPYC).", "ωB97X-D3(BJ) relaxations and vibrations, and single points in four functionals, in PySCF, 2 runs (4 to 5 atoms): 17 to 64 s each on 4 vCPUs (AMD EPYC).", "search for a reaction's path, with the learned potential OrbMol-v2, 2 runs (6 atoms): 94 to 155 s each on 16 vCPUs (AMD EPYC).", "ωB97X-D3(BJ) saddle search and vibrations, and single points in four functionals, in PySCF (6 atoms): 668 s on 4 vCPUs (Intel Xeon).", "ωB97X-D3(BJ) relaxation of a complex, its vibrations, and single points in four functionals, in PySCF (6 atoms): 315 s on 4 vCPUs (Intel Xeon).", "CCSD(T) in a triple-zeta basis, and MP2 in that and a quadruple-zeta one, in PySCF (6 atoms): 1,381 s on 8 vCPUs (Intel Xeon).", "CCSD(T) in a triple-zeta basis, and MP2 in that and a quadruple-zeta one, in PySCF, 4 runs (1 to 5 atoms): 11 to 81 s each on 4 vCPUs (AMD EPYC)."]}